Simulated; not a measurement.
{"property": "segregation of a dopant, solute or vacancy to a planar fault", "host": "Ge", "host_structure": "diamond-cubic", "fault": "intrinsic stacking fault on (1 1 1)", "guest": "Te on a site of Ge, neutral", "series": ["Guests on sites of Ge at the intrinsic stacking fault on (1 1 1) in diamond-cubic Ge"], "definition": "A segregation energy is that of the cell with the guest at a site, less that with it at the reference, 12.7 Å from the fault's middle. A negative one means that the fault binds the guest. The record is for this charge alone, which needn't be the stable one.", "method": "r²SCAN in VASP 6.6.1, with plane waves and PAW, in a fixed periodic cell of 192 sites, in which the faults lie 26 Å apart and the guest 13.9 Å from its images. The learned potential PET-MAD, which knows no charge, relaxed 20 starts, with the guest or its neighbours pushed off each site. r²SCAN relaxed every atom, from each ideal site, and from six pushes of the guest or a neighbour, shaken and without symmetry. It took the PAW files Ge and Te_GW, and our own optimiser moved the atoms. Any Bader charges are critic2's, on VASP's grid, and any moments are within the PAW spheres. The plane waves had a cutoff of 350 eV, with Gaussian smearing of 0.01 eV, and energies are taken to zero width. The k-mesh was 2×2×1, shifted off Γ. Each final structure was run with and without spin, unless it had closed shells and a gap of over 0.4 eV, and the lower state kept. HSE06 and PBEsol repeated the main sites as single points on r²SCAN's structures, at 350 and 350 eV. The structures were scaled by 1.004 for PBEsol, which brings the pure host to that functional's own volume. HSE06 began from r²SCAN's spin, at the one k-point (¼, ¼, ¼) and with a coarser grid for the orbitals, and its energies add r²SCAN's change from those to its own mesh and grid. There is no spin–orbit coupling, and no vibration or temperature. Neighbours are listed out to 3.00 Å, or to 1.22 times the nearest one's distance if that is more. The clean fault's and the perfect crystal's values are from smaller cells, with their own meshes and cutoffs.", "known_errors": "No segregation energy has been checked against a measurement. Wider or longer cells moved ten guests' energies by 0.003 eV (3%) on average, and at most by 0.019. A search with about three times the starts, and harder shakes, changed one of 32 cases drawn at random by over 0.01 eV: an interstitial H, by 0.08. None of those guests had a lone pair. Any checks and tests that are quoted were made in another program, our DFT code, on like cells. On 33 cases in semiconductors, the two programs' segregation energies differed on average by 0.005 eV (2%) in r²SCAN and 0.004 (2%) in HSE06, and at most by 0.04 of 1.5 eV.", "doubts": ["Some of these results are doubtful; see the notes after them."], "segregation_energy_on_the_site_nearest_the_fault's_middle_eV": {"r2SCAN": -0.376, "HSE06": -0.39, "PBEsol": -0.314}, "agreement": "The methods agree on the sign. They span 0.076, or 21% of their mean size.", "sites": [{"height_ang": -0.41, "segregation_energy_eV": {"r2SCAN": -0.376, "HSE06": -0.39, "PBEsol": -0.314}, "r2SCAN": {"without_the_guest": {"stacking": "hexagonal", "neighbours_ang": "3 Ge at 2.462, 1 Ge at 2.476"}, "neighbours_ang": "1 Ge at 2.751, 2 Ge at 2.769, 1 Ge at 2.774", "move_off_the_site_ang": 0.02, "bader_charge_e": -0.2, "gap_on_a_mesh_that_misses_the_band_edges_eV": 0.21}}, {"height_ang": -2.89, "segregation_energy_eV": {"r2SCAN": -0.083, "HSE06": -0.078, "PBEsol": -0.075}, "r2SCAN": {"without_the_guest": {"stacking": "hexagonal", "neighbours_ang": "3 Ge at 2.460, 1 Ge at 2.476"}, "neighbours_ang": "3 Ge at 2.744, 1 Ge at 2.748", "move_off_the_site_ang": 0.03, "bader_charge_e": -0.2, "gap_on_a_mesh_that_misses_the_band_edges_eV": 0.07}}, {"height_ang": -3.71, "segregation_energy_eV": {"r2SCAN": -0.29}, "r2SCAN": {"without_the_guest": {"stacking": "cubic", "neighbours_ang": "4 Ge at 2.460"}, "neighbours_ang": "3 Ge at 2.688", "move_off_the_site_ang": 0.21, "bader_charge_e": -0.2, "gap_on_a_mesh_that_misses_the_band_edges_eV": 0.76}}, {"height_ang": -10.27, "segregation_energy_eV": {"r2SCAN": -0.055}, "r2SCAN": {"without_the_guest": {"stacking": "cubic", "neighbours_ang": "4 Ge at 2.459"}, "neighbours_ang": "4 Ge at 2.751", "move_off_the_site_ang": 0.01, "bader_charge_e": -0.2, "gap_on_a_mesh_that_misses_the_band_edges_eV": 0.11}}, {"height_ang": -12.73, "role": "the reference", "stands_at_eV": 0.0, "r2SCAN": {"without_the_guest": {"stacking": "cubic", "neighbours_ang": "4 Ge at 2.459"}, "neighbours_ang": "3 Ge at 2.748, 1 Ge at 2.762", "move_off_the_site_ang": 0.01, "bader_charge_e": -0.2, "gap_on_a_mesh_that_misses_the_band_edges_eV": 0.07}}], "change_in_the_fault's_energy_for_each_percent_of_those_sites_mJ_per_m2": {"about": "It's an estimate for dilute guests spread at random, with no segregation. One part sums the energies on the 6 atomic planes of Ge nearest the fault, and is uncertain by about 3.8, from the reference alone. The other is from the clean fault's energies in our DFT code under biaxial strains of ±2%, as each per cent changes the lattice by +0.334%, taken as alike along all axes.", "r2SCAN": -14.0, "its_parts": {"from_the_sites": -17.2, "from_the_lattice": 3.2}}, "relaxation_volume_at_the_reference_from_the_cell's_pressure_r2SCAN_ang3": 23.0, "clean_fault_r2SCAN": {"energy_mJ_per_m2": 77.3, "expansion_along_the_normal_ang": 0.038, "volume_for_each_site_ang3": 22.94}, "perfect_crystal_r2SCAN": {"space_group": "Fd-3m (227)", "unstrained_cell_to_which_the_indices_refer": {"a_ang": 5.68, "b_ang": 5.68, "c_ang": 5.68, "alpha": 90.0, "beta": 90.0, "gamma": 90.0}, "bulk_modulus_at_fixed_shape_and_sites_GPa": 73, "unstrained_gap_on_its_own_denser_mesh_eV": 0.37}, "structures_r2SCAN": {"about": "The atoms are those nearest the guest, in Å from it, with z along the fault's normal.", "cell_ang": [[12.049, -6.957, 0.0], [0.0, 13.913, 0.0], [0.0, 0.0, 26.272]], "at_a_height_of_-0.41_ang": ["Te 0.000 0.000 0.000", "Ge 0.007 0.003 -2.751", "Ge 2.271 1.310 0.892", "Ge 0.009 -2.622 0.892", "Ge -2.270 1.320 0.894", "Ge -0.003 -0.002 4.057", "Ge 2.046 1.181 3.324", "Ge -2.051 -3.524 -0.033", "Ge -4.079 -0.014 -0.033", "Ge 2.027 3.541 -0.035", "Ge 0.002 -2.369 3.324", "Ge 4.081 -0.015 -0.035", "Ge -2.051 1.186 3.324", "Ge 2.059 -3.533 -0.034", "Ge -2.031 3.549 -0.034", "Ge -2.045 1.183 -3.346", "Ge 0.003 -2.365 -3.347", "Ge 2.054 1.185 -3.351"], "at_the_reference": ["Te 0.000 0.000 0.000", "Ge 2.239 1.290 -0.937", "Ge -2.237 1.291 -0.936", "Ge 0.002 -2.585 -0.935", "Ge 0.000 -0.002 2.762", "Ge 2.023 3.531 0.002", "Ge -4.069 -0.016 0.001", "Ge -2.047 -3.518 0.001", "Ge -2.025 3.531 0.000", "Ge 4.071 -0.017 0.002", "Ge 2.048 -3.522 0.001", "Ge -2.051 -1.186 3.324", "Ge -0.002 2.368 3.325", "Ge 2.052 -1.188 3.324", "Ge 2.022 1.165 -3.359", "Ge -2.028 1.166 -3.359", "Ge -0.002 -2.343 -3.358"]}, "notes_on_the_results": {"doubts": ["The two farthest sites differ by 0.055 eV, or 15% of the largest energy near the fault, so the reference is that uncertain.", "At some sites the cell has almost no gap, so a level is partly filled, and the guest needn't have the cell's charge.", "The lowest form found isn't the same at every site, so a lower one may have been missed at some."]}, "run_times": ["r²SCAN relaxation of the perfect crystal, in VASP (2 atoms): 169 s on 16 vCPUs (AMD EPYC).", "r²SCAN relaxation of a fault, with single points of it and of the perfect crystal, in VASP (16 atoms): 243 s on 32 vCPUs (AMD EPYC).", "a search of a guest's sites and forms on the learned potential PET-MAD (192 atoms): 65 s on 16 vCPUs (Intel Xeon).", "r²SCAN runs of the wide cell without a guest, in VASP, 2 runs (192 atoms): 481 to 1,916 s each on 32 vCPUs (Intel Xeon).", "r²SCAN relaxation and single point of a guest at one site, in VASP, 35 runs (192 atoms): 1,636 to 5,971 s each on 32 vCPUs (AMD EPYC, Intel Xeon).", "HSE06 single points on r²SCAN's structures, in VASP, 3 runs (192 atoms): 2,251 to 2,585 s each on 32 vCPUs (AMD EPYC, Intel Xeon).", "PBEsol search for the perfect crystal's volume, in VASP (2 atoms): 15 s on 16 vCPUs (AMD EPYC).", "PBEsol single points on r²SCAN's structures, in VASP, 3 runs (192 atoms): 885 to 1,113 s each on 32 vCPUs (AMD EPYC)."]}